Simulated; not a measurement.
{"property": "ideal shear strength", "host": "GaN", "host_structure": "wurtzite", "load": "shear on (1 0 -1 0) along [-1 2 -1 0]", "guest": "Fe on 1 of 8 Ga sites", "cell": "Ga7FeN8", "series": ["The ideal strength of wurtzite GaN in shear on (1 0 -1 0) along [-1 2 -1 0], with a guest on 1 of 8 Ga sites", "The ideal strength of wurtzite GaN in shear on (1 0 -1 0) along [-1 2 -1 0], by its share of Fe on Ga sites"], "definition": "The crystal's (1 0 -1 0) planes, whose normal is z, are sheared evenly towards [-1 2 -1 0], which is x, with its atoms and the other five stresses relaxed. The guests form an ordered, neutral superlattice, whether or not so much would dissolve. Its planes of guests can set the peak, so a random solution's strength may be quite different. The ideal strength is the first peak of the true stress against the engineering strain, along a path that keeps the cell's periodicity and the symmetry that the load leaves. It is an upper bound for a crystal with no defects, and real ones usually fail far below it.", "method": "r²SCAN, PBEsol and RPBE each relaxed the crystal and followed its own path, in VASP 6.6.1 (a patched build), in a cell of 16 atoms with 576 k-points and Gaussian smearing of 0.1 eV. All values are from plane waves to 600 eV and the PAW datasets Ga_h, Fe_sv_GW and N_GW_new. Stresses were corrected for the basis's Pulay stress. An optimiser of ours relaxed whatever the load's symmetry leaves free, until what was left should change the stress by about 1% or 0.02 GPa, though a point, even the peak, can be some 6% high where the crystal is about to give way. The highest point was then nudged, within that symmetry, and relaxed again more tightly. A fall of under 2% or 0.1 GPa isn't counted as a peak. The peak is the highest calculated point, so its strain can be off by half a step, and its stress can be about 2% low. HSE06 is a single point at r²SCAN's peak, on 18 k-points. Its stress is the slope of its energy along that path, with r²SCAN's change to the finer mesh added, so it only estimates its own peak. The runs had collinear spin, from a moment on the guest. With no load, the cell was also relaxed from a shake, which found nothing over 0.015 eV lower. It was then relaxed with each unlike bond of the guest pulled open by 1 Å, which found nothing over 0.01 eV lower. The pure host's path, on its own usual k-mesh, was tested near its highest stress, and further back if it was unstable there. The test took the phonons by finite displacements (Phonopy), at the 8 wavevectors of a supercell of 32 atoms with 64 k-points, and long waves in every direction from the elastic constants under that stress. It misses instabilities at other wavevectors, and any that has healed by that strain. Wavevectors are in the conventional cell's reciprocal vectors. Gaps are those on the k-mesh. There is no spin–orbit coupling, zero-point motion or temperature.", "known_errors": "Values of this sort haven't been checked against measurements. In a sample of cases, a finer k-mesh with less smearing moved most peaks by under 1%, but several metals' by up to 7%. Where a curve pauses, the mesh can also decide whether that pause counts as the first peak, and so change the value severalfold. Single points in a second code, our DFT code, on the same structures gave most peak stresses within 2%, and all over 1 GPa within 6%. Where PBEsol's peak was estimated in the same way as HSE06's, as a test, it missed that functional's own by 1% at the median, but by over 10% in a few cases. ", "peak_stress_GPa": {"r2SCAN": 18.6, "PBEsol": 17.3, "RPBE": 16.9, "HSE06": 18.9}, "agreement": "The methods span 2 GPa, or 11% of their mean size.", "strain_at_the_peak_percent": {"r2SCAN": 27.2, "PBEsol": 27.3, "RPBE": 28.0}, "how_the_path_ends": {"r2SCAN, PBEsol and RPBE": "The stress passes through a smooth peak."}, "earlier_instability": "Whether a distortion that the path forbids sets in earlier wasn't tested. In r²SCAN, in the pure host, no tested phonon or long wave is clearly unstable at a strain of 24.5%, where the stress is 98% of its highest.", "pure_host_peak_stress_on_the_same_k_points_GPa": {"r2SCAN": 20.7, "PBEsol": 19.2, "RPBE": 18.6}, "change_from_the_pure_host_percent": {"r2SCAN": -10.1, "PBEsol": -9.8, "RPBE": -9.2}, "agreement_on_the_change": "The methods agree on the sign. They span 0.9 percentage points, or 9% of their mean size.", "unstrained_crystal": {"space_group": "P3m1 (156)", "conventional_cell_to_which_the_indices_refer_as_a_mean_over_the_supercell": {"r2SCAN": {"a_ang": 3.193, "c_ang": 5.196, "gamma": 120.0}, "PBEsol": {"a_ang": 3.188, "c_ang": 5.192, "gamma": 120.0}, "RPBE": {"a_ang": 3.25, "c_ang": 5.288, "gamma": 120.0}}, "volume_that_the_guest_adds_good_to_about_1_r2SCAN_ang3": 0.8, "guest_moment_r2SCAN_muB": 3.9, "structure_r2SCAN": {"cell_ang": [[0.0, 5.196, 0.0], [-3.193, 0.0, 5.531], [6.387, 0.0, 0.0]], "atoms_ang": ["Ga -0.004 2.599 1.846", "N 1.597 1.969 0.922", "N -0.012 4.553 1.851", "Ga 4.790 0.002 0.920", "Ga 3.197 2.599 1.846", "N 4.790 1.957 0.921", "N 3.205 4.553 1.851", "Ga 0.001 0.002 3.688", "Ga -1.597 2.599 4.605", "N 0.001 1.957 3.688", "N -1.597 4.553 4.595", "Ga 3.192 0.002 3.688", "Ga 1.597 2.599 4.609", "N 3.192 1.957 3.688", "N 1.597 4.555 4.609", "Fe 1.597 -0.001 0.922"]}}, "path_r2SCAN": {"columns": ["strain_percent", "stress_GPa", "energy_meV_per_atom", "volume_change_percent", "strain_along_z_percent", "the_Ga–N_bond_that_stretches_most_ang", "gap_eV", "moment_muB_per_cell"], "rows": ["0.0 | 0.0 | 0.0 | 0.0 | 0.0 | 1.952 | 1.42 | 5.0", "1.4 | 1.44 | 0.7 | 0.0 | 0.0 | 1.955 | 1.38 | 5.0", "3.5 | 3.62 | 4.5 | 0.0 | 0.1 | 1.96 | 1.33 | 5.0", "7.0 | 7.15 | 18.1 | -0.1 | 0.3 | 1.968 | 1.24 | 5.0", "10.5 | 10.3 | 40.2 | -0.3 | 0.7 | 1.977 | 1.16 | 5.0", "14.0 | 13.2 | 70.0 | -0.6 | 1.2 | 1.987 | 1.1 | 5.0", "17.5 | 15.6 | 106.7 | -0.9 | 1.8 | 1.997 | 1.04 | 5.0", "21.0 | 17.4 | 148.6 | -1.4 | 2.4 | 2.009 | 0.98 | 5.0", "24.5 | 18.5 | 194.4 | -2.0 | 3.0 | 2.023 | 0.92 | 5.0", "26.4 | 18.6 | 219.9 | -2.5 | 3.3 | 2.03 | 0.9 | 5.0", "27.2 | 18.6 | 231.1 | -2.7 | 3.5 | 2.035 | 0.88 | 5.0", "28.0 | 18.6 | 241.8 | -2.8 | 3.6 | 2.039 | 0.87 | 5.0", "28.9 | 18.2 | 253.6 | -3.1 | 3.7 | 2.045 | 0.85 | 5.0", "29.8 | 16.9 | 265.2 | -3.5 | 3.8 | 2.058 | 0.86 | 5.0"]}, "path_PBEsol_strain_percent_and_stress_GPa": "0.0 0.0; 1.4 1.36; 3.5 3.39; 7.0 6.65; 10.5 9.66; 14.0 12.3; 17.5 14.5; 21.0 16.2; 24.5 17.2; 26.4 17.3; 27.3 17.3; 28.0 17.2; 28.9 16.9; 29.8 16.0", "path_RPBE_strain_percent_and_stress_GPa": "0.0 0.0; 1.4 1.3; 3.5 3.25; 7.0 6.36; 10.5 9.24; 14.0 11.8; 17.5 13.9; 21.0 15.6; 24.5 16.6; 27.0 16.9; 28.0 16.9; 29.8 16.5", "at_the_highest_stress_r2SCAN": {"space_group": "P1 (1)", "stresses_xx_yy_zz_yz_xz_xy_GPa_tension_positive": [0.01, 0.0, 0.03, -0.01, 18.6, -0.01], "bonds_in_the_cell_with_their_lengths_unstrained_and_here_ang": ["3 Ga–N: 1.95 to 2.03", "2 Ga–N: 1.95 to 2.02", "2 Fe–N: 1.97 to 2.04", "3 Ga–N: 1.95 to 2.01", "3 Ga–N: 1.95 to 2.00", "1 Ga–N: 1.95 to 1.99", "1 Ga–N: 1.95 to 1.97", "6 more sets", "3 Ga–N: 1.96 to 1.94", "2 Ga–N: 1.95 to 1.93", "4 Ga–N: 1.95 to 1.92"], "structure": {"cell_ang": [[-0.027, 5.125, 0.0], [-1.54, 0.022, 5.723], [6.09, 0.0, 0.0]], "atoms_ang": ["Ga 0.469 2.571 1.914", "N 1.929 1.943 0.836", "N 0.372 4.514 1.978", "Ga 4.880 0.008 0.948", "Ga 3.507 2.564 1.960", "N 4.962 1.948 0.867", "N 3.413 4.499 2.060", "Ga 1.033 0.020 3.769", "Ga -0.352 2.575 4.773", "N 1.120 1.960 3.701", "N -0.478 4.511 4.832", "Ga 4.066 -0.003 3.811", "Ga 2.690 2.580 4.815", "N 4.146 1.938 3.739", "N 2.560 4.520 4.907", "Fe 1.890 -0.016 0.878"]}}, "gaps_there_on_HSE06's_mesh_eV": {"HSE06": 2.1, "r2SCAN": 0.92}, "run_times": ["r²SCAN relaxation of the crystal, in VASP, 2 runs (4 atoms): 76 to 266 s each on 16 vCPUs (AMD EPYC).", "r²SCAN relaxations of the crystal with its guest, in VASP (16 atoms): 2,385 s on 32 vCPUs (AMD EPYC).", "r²SCAN relaxation of the crystal, in VASP, 2 runs (16 atoms): 5,136 to 11,148 s each on 32 vCPUs (AMD EPYC).", "r²SCAN relaxations along the path, in VASP, 15 runs (16 atoms): 2,075 to 21,293 s each on 32 vCPUs (AMD EPYC, Intel Xeon).", "r²SCAN relaxations along the path, in VASP, 5 runs (4 atoms): 1,262 to 1,467 s each on 16 vCPUs (AMD EPYC).", "r²SCAN phonons and stiffness of the unstrained crystal, in VASP (32 atoms): 2,977 s on 32 vCPUs (AMD EPYC).", "r²SCAN phonons and stiffness of the strained crystal, in VASP (32 atoms): 3,511 s on 32 vCPUs (Intel Xeon).", "HSE06 single point at the peak, in VASP (16 atoms): 6,047 s on 32 vCPUs (Intel Xeon).", "r²SCAN single point at the peak, in VASP (16 atoms): 114 s on 32 vCPUs (AMD EPYC).", "PBEsol relaxation of the crystal, in VASP (16 atoms): 576 s on 32 vCPUs (Intel Xeon).", "PBEsol relaxations along the path, in VASP, 14 runs (16 atoms): 1,276 to 8,730 s each on 32 vCPUs (AMD EPYC, Intel Xeon).", "PBEsol relaxation of the crystal, in VASP (4 atoms): 56 s on 16 vCPUs (Intel Xeon).", "PBEsol relaxations along the path, in VASP (4 atoms): 1,203 s on 16 vCPUs (AMD EPYC).", "RPBE relaxation of the crystal, in VASP (16 atoms): 664 s on 32 vCPUs (AMD EPYC).", "RPBE relaxations along the path, in VASP, 11 runs (16 atoms): 1,516 to 13,748 s each on 32 vCPUs (AMD EPYC, Intel Xeon).", "RPBE relaxation of the crystal, in VASP (4 atoms): 56 s on 16 vCPUs (AMD EPYC).", "RPBE relaxations along the path, in VASP (4 atoms): 1,207 s on 16 vCPUs (Intel Xeon)."]}